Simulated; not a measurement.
{"formula": "Fr2InBr5", "space_group": "I4mm", "property": "relaxed structure and formation energy", "method": {"name": "r²SCAN+rVV10", "program": "dft", "known_error": "On compounds with a large volume per atom in our tests, it missed measured formation enthalpies by 0.06 eV per atom and volumes by 1.7% on average."}, "notes": ["A learned potential took the relaxation's first steps, and DFT finished it. No distortion of lower symmetry was looked for, except any that an order of spins or orbitals brings, so the crystal may be unstable against one.", "The values with spin–orbit coupling rest on a further run, with no atom moved. All the others leave it out.", "The hull is built from a list of measured and predicted phases of these elements, in the same method. Most of those were relaxed by a learned potential and then loosely by DFT, which in a few left the potential's cell as it was.", "A label such as Br1 counts that element's sites, in the structure's order.", "The formation energy is relative to bcc Fr (a calculated form, as the solid has never been made), fcc In and solid Br₂.", "Our list of phases has no other structure of this formula, so none was compared.", "Nearly all the compounds of Fr from which the hull is built are copies of like elements' compounds, so a missing competing phase is likelier than usual.", "Francium has no stable isotope, so this crystal is radioactive.", "The gap of a halide in r²SCAN+rVV10 is typically 25 to 35% too narrow, by our tests."], "structure": {"cell": {"a": 7.965, "c": 10.392}, "sites": [["Fr", "4b", 0, 0.5, 0], ["In", "2a", 0, 0, 0.2045], ["Br", "2a", 0, 0, 0.96], ["Br", "8c", 0.23, 0.23, 0.2548]], "relaxed_in": "r²SCAN+rVV10", "before_relaxation": {"source": "a guess, made by putting other elements into another crystal's structure, with its cell estimated from like compounds, by learned potentials and a fit to DFT's volumes", "space_group": "I4mm", "cell": {"a": 8.166, "c": 10.355}, "sites": [["Fr", "4b", 0, 0.5, 0], ["In", "2a", 0, 0, 0.2055], ["Br", "2a", 0, 0, 0.9576], ["Br", "8c", 0.2274, 0.2274, 0.2572]]}}, "values": {"formation_energy_eV_per_atom": -1.535, "energy_above_hull_meV_per_atom": 35, "band_gap_eV": 2.96, "gap_is_direct": true, "least_direct_gap_eV": 2.96, "density_g_per_cm3": 4.84, "volume_Å3_per_atom": 41.21, "magnetic_order": "none", "formation_energy_with_spin_orbit_eV_per_atom": -1.533, "band_gap_with_spin_orbit_eV": 2.91, "least_direct_gap_with_spin_orbit_eV": 2.91, "dimensions_of_bonding": 3, "is_polar": true, "nearest_neighbours_Å": {"In–Br": 2.54, "Fr–Br": 3.8}, "neighbours": {"Fr": "10 Br (4 at 3.80, 4 at 3.87 and 2 at 4.00 Å)", "In": "5 Br (1 at 2.54 and 4 at 2.64 Å) [InBr₅ square pyramid]", "Br1": "1 In at 2.54 Å and 4 Fr at 4.00 Å", "Br2": "1 In at 2.64 Å and 4 Fr (2 at 3.80 and 2 at 3.87 Å)"}, "lowest_mixture_of_other_formulas": [{"formula": "Fr3In2Br9", "space_group": "R-3c", "share_of_atoms": 0.875, "formation_energy_eV_per_atom": -1.51, "structure_is_by_analogy": true}, {"formula": "FrBr", "space_group": "Pm-3m", "share_of_atoms": 0.125, "formation_energy_eV_per_atom": -1.992, "structure_is_by_analogy": true}], "energy_above_that_mixture_meV_per_atom": 35}, "notes_on_the_results": {"notes": ["The relaxed crystal is itself among the listed phases, one built by analogy with a form of Cs₂InBr₅.", "No moments survive from a start with parallel spins.", "The band gap is direct, at Γ."]}, "run_times": {"relaxation_and_ground_state": ["The learned potential PET-MAD, first guess at the structure, which DFT may not use (8 atoms): 10 s on 4 vCPUs (AMD EPYC).", "r²SCAN+rVV10 single point, 2 runs (8 atoms): 38 s (16 k-points) and 2.2 min (3×3×3 k-mesh, spin-polarised) on 4 vCPUs (Intel Xeon).", "r²SCAN+rVV10 relaxation (8 atoms, 3×3×3 k-mesh, 9 steps): 3.4 min on 4 vCPUs (Intel Xeon).", "r²SCAN+rVV10 relaxation (8 atoms, 5×5×5 k-mesh, 4 steps): 35 s on 16 vCPUs (Intel Xeon).", "r²SCAN+rVV10 single point with band energies, 2 runs (8 atoms, 3×3×3 k-mesh): 38 s (bands at 3 k-points) and 67 s (bands at 37 k-points) on 4 vCPUs (Intel Xeon).", "r²SCAN+rVV10+SOC single point with band energies (8 atoms, 16 k-points, bands at 8 k-points): 44 s on 16 vCPUs (Intel Xeon).", "Together these used 53 vCPU-minutes."]}}